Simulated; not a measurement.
{"formula": "Ca5Al2Ge2N8", "space_group": "Pbcn", "property": "elastic stiffness", "method": {"name": "r²SCAN, from the stresses under strains of about 1% with the atoms relaxed, at 0 K", "program": "dft", "known_error": "In our tests of r²SCAN on semiconductors and insulators without moments, the bulk modulus was typically 6% from the measured one (167 crystals), and the shear modulus 4%, mostly too high (57)."}, "notes": ["The constants are the independent ones, in Voigt's notation, with x along a and y in the plane of a and b.", "The first three moduli are a polycrystal's, as Hill's means of Reuss's and Voigt's bounds, and they give the sound speeds and the Debye temperature. The hydrostatic bulk modulus is a single crystal's, in the limit of zero pressure. The minimum conductivity is Cahill's estimate of what vibrations alone would carry in the same solid fully disordered, at high temperature, and isn't the crystal's.", "An elastically stable crystal can still have unstable vibrations.", "The remaining notes are on the crystal's structure and ground state.", "The gap in r²SCAN is typically 20 to 30% too narrow, by our tests."], "structure": {"cell": {"a": 9.317, "b": 6.212, "c": 15.8}, "sites": [["Ca", "4c", 0, 0.121, 0.25], ["Ca", "8d", 0.1417, 0.1305, 0.5762], ["Ca", "8d", 0.2, 0.1778, 0.8958], ["Al", "8d", 0.1458, 0.4114, 0.7373], ["Ge", "8d", 0.0022, 0.3986, 0.426], ["N", "8d", 0.0185, 0.4133, 0.8359], ["N", "8d", 0.0486, 0.1218, 0.4047], ["N", "8d", 0.1493, 0.4912, 0.0046], ["N", "8d", 0.2315, 0.1433, 0.7321]], "relaxed_in": "r²SCAN", "starting_structure": "a guess, made by putting other elements into another crystal's structure, and relaxing or resizing it with learned potentials"}, "values": {"bulk_modulus_GPa": 128, "shear_modulus_GPa": 76.2, "young_modulus_GPa": 191, "poisson_ratio": 0.25, "elastically_stable": true, "elastic_constants_GPa": {"C11": 227, "C12": 89.4, "C13": 61.0, "C22": 245, "C23": 69.4, "C33": 240, "C44": 74.6, "C55": 63.1, "C66": 82.0}, "density_g_per_cm3": 3.72, "hydrostatic_bulk_modulus_GPa": 128, "bulk_modulus_bounds_GPa": [128, 128], "shear_modulus_bounds_GPa": [75.6, 76.8], "universal_anisotropy_index": 0.08, "bulk_over_shear_modulus": 1.68, "young_moduli_along_x_y_z_GPa": [189, 201, 214], "linear_compressibilities_along_x_y_z_per_TPa": [2.75, 2.29, 2.8], "longitudinal_sound_speed_km_per_s": 7.86, "transverse_sound_speed_km_per_s": 4.53, "mean_sound_speed_km_per_s": 5.03, "debye_temperature_K": 630, "minimum_lattice_thermal_conductivity_W_per_m_K": 1.7}, "ground_state": {"method": "r²SCAN", "program": "dft", "energy_above_hull_meV_per_atom": 0, "magnetic_order": "none"}, "run_times": {"this_property": ["r²SCAN relaxation in a fixed cell for the elastic constants, 7 runs (68 atoms, 24 k-points): from 56 s (3 steps) to 99 s (5 steps) on 16 vCPUs (Intel Xeon), summing to 8.4 min."]}}